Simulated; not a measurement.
{"formula": "Y4MgGe4", "space_group": "Pnma", "property": "orbital make-up of the electronic states", "method": {"name": "r²SCAN, with Löwdin's projections of the states", "program": "our DFT code", "known_error": "In our tests on 61 crystals, our DFT code and VASP agreed within 0.05 eV on a centre and 1 point on a share nine times in ten, but another choice of orbitals often changes a share by 10 to 60% of itself, and typically moves a centre by 0.1 eV, or by 0.3 for an early metal's d and 0.7 for a metal's p."}, "notes": ["Our DFT code projects the states on free atoms' orbitals, made orthogonal by Löwdin's method, and our own script averages over energy, so counts and shares are approximate.", "A shell's centre is the mean energy of the middle 80% of its filled states, over all its element's atoms, and its marks are the means around their 10% and 90% points. Its count includes its share of the bonds, so a formally empty shell has one too.", "Energies are from the Fermi level, and states are counted down to −17 eV. A shell may have gaps between its marks, so its centre is a mean and needn't be a level. Weight in a distant band can pull a mark far out, and the centre too.", "Densities of states are of both spins, and are converged to about 5%, except beside narrow peaks and in dips. Those at the Fermi level are averaged over about 0.1 eV, so beside a steep edge they take in its tail.", "The rest of the states lies in shells that aren't named, such as most elements' outer s, or in no orbital, as between the atoms. Most metals' empty p shells aren't projected on, so their neighbours' counts and shares take in part of that weight.", "The d shell of Y is wide enough to take in part of the neighbours' states, so its weight in the filled states and at the Fermi level can be too high."], "values": {"filled_shells": {"Y 4d": {"electrons_per_atom": 2.1, "centre_eV": -2.44, "lower_mark_eV": -7.4, "upper_mark_eV": -0.4}, "Ge 4s": {"electrons_per_atom": 1.4, "centre_eV": -8.81, "lower_mark_eV": -10.3, "upper_mark_eV": -6.2}, "Ge 4p": {"electrons_per_atom": 3.2, "centre_eV": -2.66, "lower_mark_eV": -5.0, "upper_mark_eV": -1.3}}, "states_at_the_fermi_level_per_eV_per_atom": 0.47, "mean_states_per_eV_per_atom_in_ranges_from_the_fermi_level": {"−1.5 to 0 eV": 0.35, "−0.3 to 0 eV": 0.4, "0 to 0.3 eV": 0.5, "0 to 1.5 eV": 0.53}, "shares_at_the_fermi_level_percent": {"Y 4d": 74, "Ge 4p": 18, "Ge 4s": 1, "the rest": 7}, "states_at_the_fermi_level_per_eV_per_atom_of_its_element": {"Y 4d": 0.77, "Ge 4s": 0.013, "Ge 4p": 0.19}}, "structure": {"cell": {"a": 7.182, "b": 14.669, "c": 7.758}, "sites": [["Y", "8d", 0.0118, 0.0945, 0.1824], ["Y", "8d", 0.1696, 0.1269, 0.6786], ["Mg", "4c", 0.3376, 0.25, 0.0239], ["Ge", "4c", 0.2138, 0.25, 0.3633], ["Ge", "4c", 0.4766, 0.25, 0.5863], ["Ge", "8d", 0.1696, 0.5357, 0.4666]], "relaxed_in": "r²SCAN", "starting_structure": "a guess, made by putting other elements into another crystal's structure, and relaxing or resizing it with learned potentials"}, "ground_state": {"method": "r²SCAN", "program": "our DFT code", "energy_above_hull_meV_per_atom": 3, "magnetic_order": "none"}, "notes_on_the_results": {"notes": ["Within 1.5 eV of the Fermi level the density of states, per eV and atom and averaged over about 0.1 eV, is highest (0.78) at the lower end of that range. Within 1.5 eV of the Fermi level it is lowest (0.050) at −0.75 eV."]}, "run_times": {"this_property": ["Our DFT code, r²SCAN single point with density of states (36 atoms, 75 k-points, 405-point k-mesh for the density of states): 3.9 min on 16 vCPUs (Intel Xeon)."]}}